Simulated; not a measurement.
{"material": "Cmcm ZrSi₂(010) on Im-3 IrAs₃(100)", "family": "metals on semiconductors and insulators", "design": {"substrate": "IrAs3", "film": "ZrSi2", "fit": 1}, "method": "One abrupt interface between two stoichiometric slabs in vacuum, at 0 K, with the film strained to the substrate. Indices are on the axes of each space group's standard setting. Each crystal was relaxed beforehand in r²SCAN+rVV10 in VASP. The learned potential PET-MAD ranked its faces and endings, and with D3 chose the arrangement, and but for magnetic metals and some other magnets set the film's thinning and inner displacements and each slab's far face, which DFT holds as they are. r²SCAN+rVV10 in our DFT code (PAW, 480 eV, dipole correction) relaxed up to 6 Å on each side of the interface, and the same atoms of each slab alone, for up to three pairs of endings. The values are those of the pair with the highest work of separation less the cost of its two cuts, which is the potential's less what the bare slabs gain in DFT. Band edges are those of the unstrained bulk crystals in HSE06, plus any spin–orbit shift from r²SCAN in VASP, lined up by the atoms' potentials in each slab's middle, and followed to the interface along any field there.", "check_against_measurements": {"summary": "The barriers were compared with published measurements on 249 pairs, whatever face was measured and with a pair's two barriers related by its measured gap, and were 0.45 eV off for electrons and 0.53 for holes (root mean square), with the largest misses on wide gaps. Their differences between two substrates under one metal beat predicting none, though for electrons only narrowly without the gaps of over 5 eV, but those between two metals on one substrate didn't: they were 0.44 eV off against 0.38, though 70% of those measured at 0.2 eV or more had the right sign. The works were compared with those of 62 pairs, mostly from liquid drops on ceramics or glass and then raised by 28% (the median by which the solid metals' calculated surface energies exceed their liquids' measured surface tensions), and were 0.76 J/m² too high on average, most of all on nitrides, SiC and diamond, and their differences were worse than predicting none (1.04 against 0.54 J/m²). The dipole is unchecked. Where two metals' barriers were calculated to differ by 0.65 eV or more, the measured difference was typically a third of that, so a ranking of metals is the calculation's, and may not hold in real contacts. The 25 electron barriers that were calculated at 0.6 eV or less, with 1.5 eV or more for holes, were 0.5 eV too low on average. About a fifth of the library was added after this comparison: most of its magnets, ordered alloys and semimetals, every crystal of over 24 atoms, and those with Pr, Nd or a noble gas. Eleven electron barriers with those metals, seven of them Cr's, were then 0.77 eV off, or 0.43 without Cr on BN, which was 2.2 eV too low. Three more were stopped unfinished.", "properties": {"electron barrier": {"bar": "missed, with an error in a change of substrate of 0.63 eV, against a bar of 0.40 and 1.31 for predicting no change", "least_change_taken_as_resolved": "0.65 eV"}, "hole barrier": {"bar": "missed, with an error in a change of substrate of 0.80 eV, against a bar of 0.40 and 1.71 for predicting no change", "least_change_taken_as_resolved": "0.8 eV"}}, "failed": {"a barrier's change between two metals on one substrate": "an error of 0.44 eV, against a bar of 0.40 and 0.38 for predicting no change", "work of separation": "an error in a change of 1.04 J/m², against a bar of 0.45 and 0.54 for predicting no change"}}, "known_limit": "Against measurements of liquid metals on crystals with a gap, this method's works of separation did worse than predicting no change. They are those of ideal, clean faces, and can be many times the measured ones, above all on diamond, SiC and nitrides.", "warnings": ["Nothing tests how far the two crystals would react in time, or whether this interface could be grown. Other faces, endings or oxygen contents can give very different values."], "caution": "Some of these results are doubtful; see the notes after them.", "substrate": {"formula": "IrAs3", "space_group": "Im-3", "lattice_lengths_A": [8.492, 8.492, 8.492], "face": "(100)", "cells_in_the_ending": 1, "outer_planes_before_relaxing": "As₂, As₄ at 1.3 Å, Ir₄ at 2.1 Å, As₄ at 3.0 Å (the cut goes through a plane of As₄, and leaves it partly filled, with As₂)", "on_the_relaxed_bare_face": "each element's outermost atom lies at a depth of 0.0 Å for As and 1.6 Å for Ir", "hse06_gap_eV": 0.73, "r2scan_rvv10_gap_without_spin_orbit_coupling_eV": 0.4, "spin_orbit_coupling_included": true, "bare_ionisation_energy_eV": 4.76, "bare_electron_affinity_eV": 4.03}, "film": {"formula": "ZrSi2", "space_group": "Cmcm", "lattice_lengths_A": [3.682, 14.811, 3.664], "face": "(010)", "cells_in_the_ending": 1, "outer_planes_before_relaxing": "Zr, Si at 0.8 Å, Si at 2.3 Å", "on_the_relaxed_bare_face": "each element's outermost atom lies at a depth of 0.0 Å for Zr and 0.3 Å for Si", "note": "The lattice lengths are the unstrained crystal's, and the bare levels the strained film's.", "bare_work_function_eV": 3.44}, "fit": "5 cells of ZrSi₂(010) on 1 of IrAs₃(100), with [10-2] along [001], in 72.1 Å² and 156 atoms; the film is strained by +3.7% and +3.1% in the plane and −2.1% along its normal", "values": {"electron_barrier_eV": 1.04, "hole_barrier_eV": -0.31, "work_of_separation_J_per_m2": 2.41, "shortest_distance_across_A": 2.32, "interface_dipole_eV": -1.63}, "standard_errors": {"electron_barrier_eV": 0.31, "hole_barrier_eV": 0.31, "interface_dipole_eV": 0.31}, "definitions": {"electron_barrier_eV": "The substrate's conduction edge less the Fermi level.", "hole_barrier_eV": "The Fermi level less the substrate's valence edge.", "work_of_separation_J_per_m2": "The energy to part the interface into two relaxed slabs, with the film still strained.", "shortest_distance_across_A": "The shortest distance between an atom of the substrate and one of the film.", "interface_dipole_eV": "How far joining raises the film's levels against the substrate's, from where a common vacuum level puts them.", "standard_errors": "Rough allowances for tied endings, a field in a slab, charge in r²SCAN's bands or a semimetal's gap on the k-mesh. They aren't statistical, and leave out the method's own error."}, "search": ["the learned potential PET-MAD, with D3's dispersion, relaxed 32 placings of 3 pairs of endings, and has a work of separation of 2.53 J/m² for this one", "IrAs₃ ends, before relaxing and in one cell of its face, in As₂, As₄ at 1.3 Å, Ir₄ at 2.1 Å, As₄ at 3.0 Å (the cut goes through a plane of As₄, and leaves it partly filled, with As₂)", "ZrSi₂ ends, before relaxing and in one cell of its face, in Zr, Si at 0.8 Å, Si at 2.3 Å"], "other_endings": ["in the same DFT with ZrSi₂ ending in Si₂, Zr at 2.1 Å, Si at 2.9 Å, which ranks 0.15 J/m² behind: electron barrier 0.98 eV, hole barrier −0.26 eV, dipole −0.08 eV and work of separation 2.22 J/m², with a bare work function of 4.93 eV for ZrSi₂ and Si–As nearest across (its joined cell's furthest atom, of Si, moved 1.01 Å; less sure, for charge in r²SCAN's own bands, a negative barrier, states deep in a bare slab's gap and a rearranged bare slab)", "in the same DFT with ZrSi₂ ending in Si, Zr at 0.8 Å, Si₂ at 2.9 Å, which ranks 0.41 J/m² behind: electron barrier 1.02 eV, hole barrier −0.29 eV, dipole −0.87 eV and work of separation 1.85 J/m², with a bare work function of 4.18 eV for ZrSi₂ and Si–As nearest across (its joined cell's furthest atom, of As, moved 2.10 Å; less sure, for charge in r²SCAN's own bands, a negative barrier, states deep in a bare slab's gap, a rearranged joined cell and a rearranged bare slab)"], "bonding": "shortest distance across 2.32 Å (Si–As, the film's atom first); contacts within 1.17 times their covalent radii and 0.7 Å of both atoms' shortest: Si–As 2.8 per nm² at 2.32–2.35 Å, Zr–As 13.9 per nm² at 2.67–3.26 Å, Zr–Ir 2.8 per nm² at 3.33–3.37 Å", "structure": {"cell_A": [[8.492, 0.0, 0.0], [0.0, 8.492, 0.0], [0.0, 0.0, 53.76]], "symbols": "As As As As As As Ir Ir Ir Ir As As As As As As As As As As As As Ir Ir Ir Ir As As As As As As As As As As As As Ir Ir Ir Ir As As As As As As As As As As As As Ir Ir Ir Ir As As As As As As As As As As As As Ir Ir Ir Ir As As As As As As As As As As As As Ir Ir Ir Ir As As As As As As Si Si Zr Si Si Zr Si Si Zr Si Si Zr Si Si Zr Si Si Zr Si Si Zr Si Si Zr Si Si Zr Si Si Zr Si Si Zr Si Si Zr Si Si Zr Si Si Zr Si Si Zr Si Si Zr Si Si Zr Si Si Zr Si Si Zr Si Si Zr", "substrate_atoms": 96, "positions_from_the_learned_potential_A": [[7.37, 2.92, 7.44], [1.12, 2.93, 7.45], [3.05, 8.48, 8.8], [5.44, 8.48, 8.79], [4.24, 5.4, 9.1], [4.24, 3.11, 9.18], [2.17, 6.41, 9.69], [6.36, 2.11, 9.58], [6.32, 6.41, 9.69], [2.13, 2.11, 9.59], [8.49, 7.28, 10.4], [8.49, 1.24, 10.4], [1.26, 4.26, 10.41], [7.23, 4.26, 10.41], [3.0, 7.23, 11.72], [5.48, 1.28, 11.72], [5.49, 7.22, 11.72], [3.01, 1.28, 11.72], [7.21, 4.24, 12.9], [1.28, 4.24, 12.9], [0.0, 1.23, 12.98], [0.0, 7.26, 12.98], [6.37, 2.12, 13.81], [2.12, 6.37, 13.81], [2.12, 2.12, 13.81], [6.37, 6.37, 13.81], [4.25, 3.01, 14.64], [4.25, 5.48, 14.64], [5.54, 0.0, 14.7], [2.95, 0.0, 14.7], [7.26, 2.95, 15.94], [1.23, 5.54, 15.94], [1.23, 2.95, 15.94], [7.26, 5.54, 15.94], [2.95, 0.0, 17.17], [5.54, 0.0, 17.17], [4.25, 5.48, 17.23], [4.25, 3.01, 17.23], [2.12, 6.37, 18.06], [6.37, 2.12, 18.06], [6.37, 6.37, 18.06], [2.12, 2.12, 18.06], [0.0, 7.26, 18.89], [0.0, 1.23, 18.89], [1.29, 4.25, 18.95], [7.2, 4.25, 18.95], [3.01, 7.2, 20.18], [5.48, 1.29, 20.18], [5.48, 7.2, 20.18], [3.01, 1.29, 20.18], [7.2, 4.25, 21.42], [1.29, 4.25, 21.42], [0.0, 1.23, 21.48], [0.0, 7.26, 21.48], [6.37, 2.12, 22.31], [2.12, 6.37, 22.31], [2.12, 2.12, 22.31], [6.37, 6.37, 22.31], [4.25, 3.01, 23.14], [4.25, 5.48, 23.14], [5.54, 0.0, 23.2], [2.95, 8.49, 23.2], [7.26, 2.95, 24.43], [1.23, 5.54, 24.43], [1.23, 2.95, 24.43], [7.26, 5.54, 24.43], [2.95, 0.0, 25.66], [5.54, 0.0, 25.66], [4.25, 5.48, 25.72], [4.25, 3.01, 25.72], [2.12, 6.37, 26.55], [6.37, 2.12, 26.55], [6.37, 6.37, 26.55], [2.12, 2.12, 26.55], [8.49, 7.27, 27.39], [0.01, 1.23, 27.39], [1.27, 4.24, 27.4], [7.2, 4.25, 27.43], [3.0, 7.2, 28.66], [5.49, 1.29, 28.66], [5.47, 7.21, 28.66], [3.0, 1.28, 28.68], [7.2, 4.22, 29.88], [1.27, 4.26, 29.85], [0.02, 1.22, 29.98], [8.49, 7.28, 29.96], [6.38, 2.08, 30.69], [2.11, 6.37, 30.7], [2.16, 2.13, 30.79], [6.33, 6.4, 30.74], [4.35, 3.03, 31.52], [4.2, 5.44, 31.47], [5.44, 0.05, 31.67], [2.88, 8.41, 31.68], [1.66, 3.65, 32.69], [7.33, 5.28, 32.71], [5.49, 6.21, 46.31], [8.03, 7.07, 46.32], [7.19, 5.36, 44.19], [6.34, 7.91, 43.5], [6.34, 3.67, 41.96], [5.49, 6.21, 41.2], [4.64, 4.51, 39.09], [7.19, 5.37, 39.1], [8.06, 7.1, 36.99], [5.42, 6.24, 36.26], [7.18, 5.37, 35.02], [4.63, 4.48, 34.01], [3.8, 2.81, 46.31], [6.33, 3.67, 46.32], [5.49, 1.97, 44.19], [4.64, 4.52, 43.5], [4.64, 0.27, 41.96], [3.79, 2.82, 41.2], [2.94, 1.12, 39.09], [5.49, 1.97, 39.1], [6.32, 3.65, 37.01], [3.84, 2.79, 36.25], [5.5, 1.92, 34.6], [2.92, 1.25, 33.95], [2.1, 7.91, 46.31], [4.63, 0.27, 46.32], [3.79, 7.06, 44.19], [2.94, 1.12, 43.5], [2.94, 5.37, 41.96], [2.09, 7.91, 41.2], [1.24, 6.21, 39.09], [3.79, 7.07, 39.1], [4.63, 0.27, 36.97], [2.09, 7.92, 36.05], [3.81, 7.06, 34.56], [1.26, 6.12, 33.92], [0.4, 4.51, 46.31], [2.93, 5.37, 46.32], [2.09, 3.67, 44.19], [1.24, 6.21, 43.5], [1.24, 1.97, 41.96], [0.4, 4.51, 41.2], [8.04, 2.82, 39.09], [2.09, 3.67, 39.1], [2.94, 5.39, 37.0], [0.4, 4.52, 36.38], [2.09, 3.67, 34.99], [7.99, 2.91, 34.11], [7.19, 1.11, 46.31], [1.23, 1.97, 46.32], [0.39, 0.27, 44.19], [8.04, 2.82, 43.5], [8.04, 7.06, 41.96], [7.19, 1.12, 41.2], [6.34, 7.91, 39.09], [0.39, 0.27, 39.1], [1.24, 1.93, 36.99], [7.19, 1.1, 36.14], [0.4, 0.27, 34.5], [6.38, 7.8, 34.04]], "relaxed_positions_A": [[7.37, 2.92, 7.44], [1.12, 2.93, 7.45], [3.05, 8.48, 8.8], [5.44, 8.48, 8.79], [4.24, 5.4, 9.1], [4.24, 3.11, 9.18], [2.17, 6.41, 9.69], [6.36, 2.11, 9.58], [6.32, 6.41, 9.69], [2.13, 2.11, 9.59], [8.49, 7.28, 10.4], [8.49, 1.24, 10.4], [1.26, 4.26, 10.41], [7.23, 4.26, 10.41], [3.0, 7.23, 11.72], [5.48, 1.28, 11.72], [5.49, 7.22, 11.72], [3.01, 1.28, 11.72], [7.21, 4.24, 12.9], [1.28, 4.24, 12.9], [0.0, 1.23, 12.98], [0.0, 7.26, 12.98], [6.37, 2.12, 13.81], [2.12, 6.37, 13.81], [2.12, 2.12, 13.81], [6.37, 6.37, 13.81], [4.25, 3.01, 14.64], [4.25, 5.48, 14.64], [5.54, 0.0, 14.7], [2.95, 0.0, 14.7], [7.26, 2.95, 15.94], [1.23, 5.54, 15.94], [1.23, 2.95, 15.94], [7.26, 5.54, 15.94], [2.95, 0.0, 17.17], [5.54, 0.0, 17.17], [4.25, 5.48, 17.23], [4.25, 3.01, 17.23], [2.12, 6.37, 18.06], [6.37, 2.12, 18.06], [6.37, 6.37, 18.06], [2.12, 2.12, 18.06], [0.0, 7.26, 18.89], [0.0, 1.23, 18.89], [1.29, 4.25, 18.95], [7.2, 4.25, 18.95], [3.01, 7.2, 20.18], [5.48, 1.29, 20.18], [5.48, 7.2, 20.18], [3.01, 1.29, 20.18], [7.2, 4.25, 21.42], [1.29, 4.25, 21.42], [0.0, 1.23, 21.48], [0.0, 7.26, 21.48], [6.37, 2.12, 22.31], [2.12, 6.37, 22.31], [2.12, 2.12, 22.31], [6.37, 6.37, 22.31], [4.25, 3.01, 23.14], [4.25, 5.48, 23.14], [5.54, 0.0, 23.2], [2.95, 8.49, 23.2], [7.26, 2.95, 24.43], [1.23, 5.54, 24.43], [1.23, 2.95, 24.43], [7.26, 5.54, 24.43], [2.95, 0.0, 25.66], [5.54, 0.0, 25.66], [4.25, 5.48, 25.72], [4.25, 3.01, 25.72], [2.12, 6.37, 26.55], [6.37, 2.12, 26.55], [6.37, 6.37, 26.55], [2.12, 2.12, 26.55], [8.49, 7.27, 27.38], [0.01, 1.23, 27.39], [1.28, 4.24, 27.42], [7.2, 4.24, 27.45], [2.99, 7.2, 28.67], [5.49, 1.29, 28.67], [5.47, 7.2, 28.66], [3.0, 1.29, 28.7], [7.21, 4.21, 29.92], [1.26, 4.25, 29.88], [0.01, 1.21, 29.99], [8.48, 7.26, 29.96], [6.38, 2.06, 30.72], [2.09, 6.35, 30.73], [2.14, 2.12, 30.82], [6.34, 6.38, 30.73], [4.35, 3.01, 31.57], [4.21, 5.43, 31.47], [5.42, 0.02, 31.67], [2.86, 8.4, 31.69], [1.7, 3.72, 32.69], [7.29, 5.28, 32.73], [5.5, 6.25, 46.38], [8.04, 7.11, 46.39], [7.2, 5.4, 44.26], [6.35, 7.95, 43.56], [6.35, 3.71, 42.03], [5.5, 6.25, 41.27], [4.65, 4.55, 39.16], [7.2, 5.41, 39.16], [8.06, 7.12, 37.06], [5.42, 6.29, 36.28], [7.2, 5.44, 35.05], [4.63, 4.53, 34.07], [3.81, 2.85, 46.38], [6.34, 3.71, 46.39], [5.5, 2.01, 44.26], [4.65, 4.56, 43.56], [4.65, 0.31, 42.03], [3.8, 2.86, 41.27], [2.95, 1.16, 39.16], [5.5, 2.01, 39.16], [6.34, 3.7, 37.06], [3.85, 2.84, 36.29], [5.49, 1.99, 34.67], [2.92, 1.32, 33.96], [2.11, 7.95, 46.38], [4.64, 0.31, 46.39], [3.8, 7.1, 44.26], [2.95, 1.16, 43.56], [2.95, 5.41, 42.03], [2.1, 7.95, 41.27], [1.25, 6.25, 39.16], [3.8, 7.11, 39.16], [4.64, 0.31, 37.02], [2.11, 7.96, 36.1], [3.82, 7.12, 34.56], [1.24, 6.15, 33.99], [0.41, 4.55, 46.38], [2.94, 5.41, 46.39], [2.1, 3.71, 44.26], [1.25, 6.26, 43.56], [1.25, 2.01, 42.03], [0.41, 4.56, 41.27], [8.05, 2.86, 39.16], [2.1, 3.71, 39.16], [2.94, 5.42, 37.06], [0.4, 4.55, 36.41], [2.09, 3.71, 35.01], [8.0, 2.96, 34.13], [7.2, 1.16, 46.38], [1.24, 2.01, 46.39], [0.4, 0.31, 44.26], [8.05, 2.86, 43.56], [8.05, 7.1, 42.03], [7.2, 1.16, 41.27], [6.35, 7.95, 39.16], [0.4, 0.31, 39.16], [1.27, 1.98, 37.04], [7.22, 1.14, 36.2], [0.41, 0.32, 34.55], [6.4, 7.88, 34.08]], "largest_force_eV_per_A": 0.033}, "notes_on_the_results": {"warnings": ["Alone, the slab of IrAs₃ has states deep in its gap, as a face that isn't fully reconstructed does. Its bare levels, the dipole and the work may therefore be far from a real surface's, and so may the line-up where the crystals hardly bond.", "The Fermi level has reached r²SCAN's own valence band, whose carriers hold it back, so the barriers are less sure. The edges are read just behind the relaxed atoms.", "A negative barrier's size isn't reliable, since the edges were corrected after the charge had settled, and the k-mesh misses the band's extremum. It means that there is little or no barrier, and that the other is about the gap.", "The joined cell has rearranged, moving an atom of As in IrAs₃ by 1.9 Å, and another search could end elsewhere.", "Alone, the slab of IrAs₃ has rearranged, moving an atom of As by 1.4 Å. Its bare levels are that slab's, and the work is measured against it."]}, "run_times": ["structure search with the learned potential PET-MAD and D3 (156 atoms): 347 s on 16 vCPUs (AMD EPYC).", "r²SCAN+rVV10 potentials and edges of a bulk crystal in our DFT code (16 atoms): 7 s on 16 vCPUs (AMD EPYC).", "HSE06 band edges of a bulk crystal in our DFT code (16 atoms): 31 s on 16 vCPUs (AMD EPYC).", "r²SCAN+rVV10 relaxation of a slab in our DFT code, 7 runs (60 to 156 atoms): 28 to 1,139 s each on 16 vCPUs (AMD EPYC, Intel Xeon).", "r²SCAN+rVV10 single point of a slab in our DFT code, 7 runs (60 to 156 atoms): 30 to 387 s each on 16 vCPUs (AMD EPYC, Intel Xeon)."]}